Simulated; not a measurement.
{"series": "Wet etching by OH⁻, with 6 further water molecules: SiF₃ bound to SiH₃ through a bridge", "what_changes": "the bridge", "about": "These values are gathered from the members' own records, and the series may have further members that aren't given here. A pair of members is compared in the methods that have both. The methods disagree on it if two put it in opposite orders, each by more than any stated margin, and it's otherwise too close to tell if one is within that margin. Signs are counted likewise. A percentage is null where the mean size is within the margin. Agreement between methods doesn't show that they're right.", "quantities": [{"quantity": "the free-energy barrier at 25 °C, in kJ/mol, as the largest rise from the separate reactants, their complex or an intermediate", "methods_and_checks": ["Each cluster is a free molecule, whose name gives the bond that breaks after a dash, or as atoms 1 and 2 of its SMILES, and one step's rate isn't a film's etch rate. The functionals' values are def2-TZVPD single points by PySCF 2.15.1, in SMD water unless another continuum is named, on B3LYP-D4's structures, which a learned potential proposed, and with B3LYP-D4's vibrations. Any CCSD(T) is Psi4 1.11's DLPNO, with MP2's correction to the basis limit and ωB97M-V's solvation. The separate reactants are the cluster alone, and the etchant with its waters, each at 1 mol/L but for water, which is pure. Every method's barrier is along the path whose top is the lowest found by ωB97M-V, though it may start from a minimum beside that path, and every method's highest free energy is on that same path, which needn't be the lowest by the other methods. These calculations missed their check against measurements. ωB97M-V's barriers are 13 kJ/mol (17%) off on average for molecules in water, and order 49 of 53 clearly different pairs rightly, but its differences are about as far off as the measured ones are large. Against films' etch rates it's 27 kJ/mol (30%) off for Si, Ge and their compounds, and 44 (54%) too low for metals' oxides. It orders only 24 of 35 clear pairs of films rightly, and wrongly makes nitride faster than silica in dilute HF, and Ge slower than Si in H₂O₂.", "Water's own path also runs in such a bath, so a barrier above water's doesn't mean that this etchant slows the step."], "members": [{"member": "SiF₃–OSiH₃", "note": "Associative.", "ωB97M-V": 52.5, "PBE0-D3(BJ)": 52.0, "r²SCAN-D4": 42.6, "LC-ωPBE-D3(BJ)": 47.2, "ωB97M-V in C-PCM": 55.2}, {"member": "SiF₃–NHSiH₃", "note": "Associative.", "ωB97M-V": 63.3, "LC-ωPBE-D3(BJ)": 53.3, "ωB97M-V in C-PCM": 62.4}, {"member": "SiF₃–N(SiH₃)₂", "note": "Associative.", "ωB97M-V": 80.7, "PBE0-D3(BJ)": 73.5, "r²SCAN-D4": 63.5, "LC-ωPBE-D3(BJ)": 69.0, "ωB97M-V in C-PCM": 85.8}]}, {"quantity": "the path's highest free energy above the separate reactants at 25 °C, in kJ/mol", "methods_and_checks": ["Each cluster is a free molecule, whose name gives the bond that breaks after a dash, or as atoms 1 and 2 of its SMILES, and one step's rate isn't a film's etch rate. The functionals' values are def2-TZVPD single points by PySCF 2.15.1, in SMD water unless another continuum is named, on B3LYP-D4's structures, which a learned potential proposed, and with B3LYP-D4's vibrations. Any CCSD(T) is Psi4 1.11's DLPNO, with MP2's correction to the basis limit and ωB97M-V's solvation. The separate reactants are the cluster alone, and the etchant with its waters, each at 1 mol/L but for water, which is pure. Every method's barrier is along the path whose top is the lowest found by ωB97M-V, though it may start from a minimum beside that path, and every method's highest free energy is on that same path, which needn't be the lowest by the other methods. These calculations missed their check against measurements. ωB97M-V's barriers are 13 kJ/mol (17%) off on average for molecules in water, and order 49 of 53 clearly different pairs rightly, but its differences are about as far off as the measured ones are large. Against films' etch rates it's 27 kJ/mol (30%) off for Si, Ge and their compounds, and 44 (54%) too low for metals' oxides. It orders only 24 of 35 clear pairs of films rightly, and wrongly makes nitride faster than silica in dilute HF, and Ge slower than Si in H₂O₂.", "Water's own path also runs in such a bath, so a barrier above water's doesn't mean that this etchant slows the step."], "members": [{"member": "SiF₃–OSiH₃", "ωB97M-V": 36.1, "PBE0-D3(BJ)": 37.9, "r²SCAN-D4": 30.9, "LC-ωPBE-D3(BJ)": 42.8, "ωB97M-V in C-PCM": 34.3}, {"member": "SiF₃–NHSiH₃", "ωB97M-V": 38.0, "PBE0-D3(BJ)": 37.5, "r²SCAN-D4": 33.0, "LC-ωPBE-D3(BJ)": 42.4, "ωB97M-V in C-PCM": 36.3}, {"member": "SiF₃–N(SiH₃)₂", "ωB97M-V": 39.3, "PBE0-D3(BJ)": 39.0, "r²SCAN-D4": 35.5, "LC-ωPBE-D3(BJ)": 43.2, "ωB97M-V in C-PCM": 36.7}], "agreement": {"margin": 4.0, "all methods": {"on_each_member's_sign": {"agree": 3, "disagree": 0}, "on_each_pair's_order": {"agree": 0, "disagree": 0, "too_close_to_tell": 3}}, "PBE0-D3(BJ) against ωB97M-V": {"on_each_member's_sign": {"agree": 3, "disagree": 0}, "on_each_pair's_order": {"agree": 0, "disagree": 0, "too_close_to_tell": 3}, "mean_difference": 0.333, "mean_absolute_difference_as_percent_of_the_mean_size": 2.3, "mean_absolute_difference_in_changes_between_members_as_percent_of_their_mean_size": null}, "r²SCAN-D4 against ωB97M-V": {"on_each_member's_sign": {"agree": 3, "disagree": 0}, "on_each_pair's_order": {"agree": 0, "disagree": 0, "too_close_to_tell": 3}, "mean_difference": -4.67, "mean_absolute_difference_as_percent_of_the_mean_size": 12.3, "mean_absolute_difference_in_changes_between_members_as_percent_of_their_mean_size": null}, "LC-ωPBE-D3(BJ) against ωB97M-V": {"on_each_member's_sign": {"agree": 3, "disagree": 0}, "on_each_pair's_order": {"agree": 0, "disagree": 0, "too_close_to_tell": 3}, "mean_difference": 5.0, "mean_absolute_difference_as_percent_of_the_mean_size": 13.2, "mean_absolute_difference_in_changes_between_members_as_percent_of_their_mean_size": null}, "ωB97M-V in C-PCM against ωB97M-V": {"on_each_member's_sign": {"agree": 3, "disagree": 0}, "on_each_pair's_order": {"agree": 0, "disagree": 0, "too_close_to_tell": 3}, "mean_difference": -2.03, "mean_absolute_difference_as_percent_of_the_mean_size": 5.4, "mean_absolute_difference_in_changes_between_members_as_percent_of_their_mean_size": null}}}]}